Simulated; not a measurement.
{"property": "local vibrational modes of a defect", "host": "zinc-blende GaP", "formula": "GaP", "defect": "Zn on a site of Ga paired with an interstitial H", "symbol": "Zn_Ga–H_i", "charge": "0", "space_group_of_the_host": "F-43m", "series": ["Local modes of an interstitial H paired with another defect, in zinc-blende GaP", "Local modes of Zn_Ga–H_i in zinc-blende GaP, by charge", "Local modes of Zn_Ga–H_i(0) across hosts"], "method": "Every value is calculated by DFT, and not measured, in the plane-wave PAW program VASP 6.6.1, and is in the meta-GGA r²SCAN unless it's under another method's name. The cell has 64 sites, on the lattice of r²SCAN in our DFT code, with a shifted 2×2×2 k-mesh, a cutoff of 500 eV and the PAW files Ga_d_GW, H_GW, P_GW and Zn_GW. Each run began with a rough one in PBEsol. The form and spin that it starts from were the lowest at this charge in HSE06, in a search of many sites, shapes and spins in our DFT code, on an earlier build, in which this charge is stable for some Fermi levels. That leaves out states whose carrier spreads into the host's bands. Such a search misses a lower form in about 4% of cases. r²SCAN relaxed that start, and moved the light atom (H#1) by ±0.02 Å along three axes. The other force constants began as the perfect supercell's in r²SCAN, with guessed springs for new bonds. Those that a local mode needs were then calculated, by further moves along it, until at least 95% of it lay along calculated moves. That analysis is by our own code. To compare methods, r²SCAN, the screened hybrid HSE06 and the GGAs PBEsol and RPBE were each set to relax the defect in a cell of 64 sites with one k-point, and to move it there along the highest of those modes, up to three (only the highest of a degenerate set), allowing for a small change in their shape. All keep that one lattice. Each method's own would change its values. A stretch's anharmonic levels solve Schrödinger's equation on r²SCAN's curve along that mode alone. That leaves out its coupling to bends, rotation and the neighbours' own motion, which matters most for H between two atoms or in a strong hydrogen bond. There is no dispersion term, spin–orbit coupling, temperature or zero-point expansion of the lattice.", "lab_check": "For modes of H, r²SCAN passed a check against 43 measured lines, mostly stretches, in Si, Ge, III–V and II–VI compounds and oxides. Taking the anharmonic fundamental where one is given, it was 3.3% off on average and 12% at worst, and its changes between defects in one host were 15% off, with the right sign in all 61 that were over 3%. Ten of those stretches have only a harmonic value, which was 5% too high on average. With the same anharmonic shifts, HSE06 was about 4% off (mostly too high), PBEsol 6% (mostly too low) and RPBE 3%. Over both H and heavier atoms, 45 isotope shifts were 4.6% off. Most of the measured lines were read in abstracts, reviews and tables, and no mode in a gap of the host's bands was among them.", "known_error": "No larger cell was tried in this host. In silicon, a cell of this size with this k-mesh mostly gave wavenumbers up to 3% lower than one of 216 sites, and another structure for H beside Pt or Ag. Harder PAW files at 950 eV changed 115 defects' modes by 0.5% on average and 7% at most. Moving every atom changed three defects' by at most 0.2%. A mode near a band's edge can count as local in one cell and not in another, and one can be missed if it's weakly localised, above all in a gap, or if it lies mostly on a displaced neighbour. Under 1,000 cm⁻¹ HSE06's values, which come from its forces, are now and then rough. ", "definitions": "A local mode here lies outside the perfect crystal's phonon bands (over 1% above their top, or in a gap and 2.5% clear of them), and has at least 30% of its kinetic energy on the light atoms and their neighbours. The defect's other atoms may have modes of their own, which are given apart, and only where they were calculated and lie over 2% above the bands. The point group is that of the atoms within about 3 Å of the defect, to 0.05 Å. Modes that it makes degenerate are given as one, at their mean, since the cell's shape and its k-points can split them, and can lower the point group too. Wavenumbers are harmonic unless they're called anharmonic, and are for each element's commonest isotope. Whether a mode shows in infrared absorption or Raman scattering isn't calculated. A light atom's force constants and own wavenumbers are with every other atom held, along its three principal axes, and aren't lines of a spectrum. Its quartiles are those of the wavenumbers among which its kinetic energy along that axis is shared once all atoms move. Inside the host's bands these are rough, since they rest mostly on the perfect crystal's force constants, and are no sharp lines. A small v is a vacancy.", "notes": ["HSE06 has no value for a mode that may mix strongly with others in that method, or that it found unstable.", "RPBE has no value for a mode that may mix strongly with others in that method, or that it found unstable."], "structure_in_r²SCAN": {"shape": "One Zn lies 0.59 Å from a 4-fold site of Ga, with 1 H at 1.87 Å and 3 P at 2.29 Å. One H lies between the sites, with 1 P at 1.41 Å. Those two atoms are 1.87 Å apart.", "point_group": "C3v", "atoms_Å": {"H#1": "0.000 0.000 0.000", "P#2": "-0.806 -0.813 0.822", "Zn#3": "1.089 1.079 -1.069", "Ga#4": "0.783 -2.048 2.057", "Ga#5": "-2.044 -2.051 -0.761", "P#6": "2.146 2.138 0.658", "P#7": "-0.639 2.138 -2.128"}, "largest_force_left_eV/Å": 0.008}, "electrons_in_r²SCAN": {"net_spin_μB": 0, "least_gap_within_one_spin_at_the_k_point_eV": 2.26, "energies_of_other_net_spins_above_it_unrelaxed_with_64_sites_and_one_k_point_eV": {"2 μB": 2.25}}, "top_of_the_host's_phonon_bands_in_r²SCAN": "398 cm⁻¹, from the force constants of a perfect cell of 216 sites. Those lack the long-range field of the longest longitudinal optical waves, which may lie higher, or in a gap. Without that field a gap among the optical bands can also close, and a mode in it then isn't listed.", "local_modes": [{"r²SCAN_wavenumber_cm⁻¹": 2446, "degeneracy": 1, "lies": "515% above the host's phonon bands", "motion": "It mainly stretches P#2–H#1.", "shares_of_its_kinetic_energy": {"H#1": 0.97, "P#2": 0.03}, "moves_for_a_longest_of_1": {"H#1": "0.57 0.58 -0.58"}, "changes_of_bonds_with_those_moves": {"H#1–P#2": 1.03, "H#1–Zn#3": -1.0}, "direction_of_H#1's_move": "0° from a ⟨111⟩ direction", "isotopes_in_r²SCAN": [{"change": "D in place of H at H#1", "wavenumber_cm⁻¹": 1753, "shift_cm⁻¹": -693.8, "ratio_of_H's_to_D's": 1.396}], "anharmonic_in_r²SCAN": {"fundamental_cm⁻¹": 2396, "change_from_the_harmonic_%": -2.1, "first_overtone_cm⁻¹": 4762, "fundamental_with_D_cm⁻¹": 1724, "ratio_of_H's_to_D's": 1.389, "change_in_P#2–H#1_in_Å_and_energy_in_eV": ["-0.302 1.654", "-0.151 0.316", "0.000 0.000", "0.151 0.196", "0.302 0.665", "0.454 1.363"], "notes": ["Of the terms that are left out, the neighbours' giving way to its mean pull would by itself lower it by roughly 1%."]}, "by_method_with_64_sites_and_one_k_point_cm⁻¹": {"r²SCAN": 2459, "HSE06": 2532, "PBEsol": 2346, "RPBE": 2421}, "methods'_range_as_%_of_their_mean": 7.6}, {"r²SCAN_wavenumber_cm⁻¹": 453, "degeneracy": 2, "split_in_this_cell_into_cm⁻¹": [453, 452], "lies": "14% above the host's phonon bands", "motion": "H#1 moves across its bond to P#2: a bend, or wag.", "shares_of_its_kinetic_energy": {"H#1": 0.62, "P#2": 0.22}, "isotopes_in_r²SCAN": [{"change": "D in place of H at H#1", "no_value": "It then mixes with other modes, or no longer counts as local."}], "by_method_with_64_sites_and_one_k_point_cm⁻¹": {"r²SCAN": 469, "HSE06": 475, "PBEsol": 441, "RPBE": 450}, "methods'_range_as_%_of_their_mean": 7.3}, {"r²SCAN_wavenumber_cm⁻¹": 320, "degeneracy": 2, "split_in_this_cell_into_cm⁻¹": [320, 319], "lies": "in the gap between the host's phonon bands, from 255 to 329 cm⁻¹", "shares_of_its_kinetic_energy": {"P#2": 0.32, "H#1": 0.18, "Ga#4": 0.04, "Ga#5": 0.04, "P#7": 0.03, "P#6": 0.03}, "isotopes_in_r²SCAN": [{"change": "D in place of H at H#1", "no_value": "It then mixes with other modes, or no longer counts as local."}], "by_method_with_64_sites_and_one_k_point_cm⁻¹": {"r²SCAN": 321, "PBEsol": 311}, "methods'_range_as_%_of_their_mean": 3.2}, {"r²SCAN_wavenumber_cm⁻¹": 283, "degeneracy": 1, "lies": "in the gap between the host's phonon bands, from 255 to 329 cm⁻¹", "motion": "It's mostly a motion of other atoms, with under a tenth of its kinetic energy on H#1.", "shares_of_its_kinetic_energy": {"P#2": 0.68, "Ga#4": 0.07, "Ga#5": 0.05, "Zn#3": 0.03}, "moves_for_a_longest_of_1": {"H#1": "-0.37 -0.56 0.61", "P#2": "-0.55 -0.60 0.58", "Zn#3": "0.08 0.08 -0.07", "Ga#4": "-0.06 0.15 -0.15", "Ga#5": "0.13 0.12 0.04", "P#6": "-0.03 -0.03 0.02"}, "changes_of_bonds_with_those_moves": {"H#1–P#2": 0.11, "H#1–Zn#3": 1.02}}], "light_atoms_in_r²SCAN": [{"atom": "H#1", "neighbours_Å": {"P#2": 1.41, "Zn#3": 1.869}, "angle_between_them_°": 179, "principal_axes": [{"axis": "-0.57 -0.58 0.58", "force_constant_eV/Å²": 21.6, "own_wavenumber_cm⁻¹": 2415, "quartiles_cm⁻¹": [2450, 2450, 2450]}, {"axis": "0.45 0.38 0.81", "force_constant_eV/Å²": 0.61, "own_wavenumber_cm⁻¹": 405, "quartiles_cm⁻¹": [320, 450, 450]}, {"axis": "-0.69 0.72 0.04", "force_constant_eV/Å²": 0.6, "own_wavenumber_cm⁻¹": 403, "quartiles_cm⁻¹": [320, 450, 450]}], "harmonic_zero_point_energy_saved_by_D_meV": 57}], "bonds_by_method_with_64_sites_and_one_k_point_Å": {"H#1–P#2": {"r²SCAN": 1.408, "HSE06": 1.403, "PBEsol": 1.429, "RPBE": 1.415}}, "host_crystal": {"primitive_cell_Å": ["2.7260 -2.7260 0.0000", "-2.7260 0.0000 -2.7260", "2.7260 2.7260 0.0000"], "supercell_matrices": {"64 sites": [[-2, -4, -2], [-2, 0, 2], [-2, 0, -2]]}}, "run_times": ["r²SCAN relaxation, force constants and local modes, in VASP, in the small cell, on a 2×2×2 k-mesh (65 atoms): 6,739 s on 32 vCPUs (AMD EPYC).", "r²SCAN relaxation and displacements, in VASP, in the small cell (65 atoms): 654 s on 16 vCPUs (Intel Xeon).", "HSE06 relaxation and displacements, in VASP, in the small cell (65 atoms): 1,709 s on 32 vCPUs (AMD EPYC).", "PBEsol relaxation and displacements, in VASP, in the small cell (65 atoms): 263 s on 16 vCPUs (Intel Xeon).", "RPBE relaxation and displacements, in VASP, in the small cell (65 atoms): 542 s on 16 vCPUs (AMD EPYC).", "r²SCAN single point at another spin, in VASP, in the small cell (65 atoms): 139 s on 16 vCPUs (Intel Xeon)."]}